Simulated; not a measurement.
{"material": "amorphous Si₅₉Al₄₁ oxynitride with 17% N", "family": "silicate, aluminate and oxynitride glasses", "design": {"Al": 41, "Mg": 0, "Sr": 0, "La": 0, "Y": 0, "Sc": 0, "Ta": 0, "Ti": 0, "nitrogen": 17}, "nominal_atomic_percent": {"Si": 22.23, "Al": 15.45, "O": 51.73, "N": 10.6}, "method": "One small cell of this glass, which a learned potential quenched from the melt. r²SCAN in the DFT code relaxed the atoms without spin, in a cell whose volume the potential had set, and HSE06 was run on the result. A gap lies between a cell's highest filled and lowest empty levels at Γ, so tail and defect states count. The formation energy is from the elements' crystals and O₂ and N₂ molecules, with no correction. The quench is many orders of magnitude faster than any real melt's, and the glass has no hydrogen or pores, so a deposited film may be denser or lighter. This composition may crystallise, unmix or lose nitrogen when it is really melted.", "check_against_measurements": "None of these values has been checked against measurements.", "atoms_in_the_cell": {"Al": 13, "N": 9, "O": 42, "Si": 18}, "shows_crystalline_order": false, "formation_energy_ev_per_atom": -2.578, "r2scan_gap_ev": 3.43, "hse06_gap_ev": 4.393, "relaxation": {"converged": true, "steps": 5, "energy_change_ev": -0.111, "largest_force_left_ev_per_angstrom": 0.057}, "structure_from_the_learned_potential": {"cubic_cell_side_angstrom": 10.15, "positions_angstrom": {"Al": [[3.575, 5.785, 1.094], [6.282, 2.024, 5.01], [4.212, 4.366, 8.467], [6.699, 5.578, 8.25], [9.935, 4.261, 1.829], [2.676, 8.218, 4.88], [9.786, 9.559, 0.597], [8.214, 6.809, 2.777], [5.559, 9.226, 3.902], [10.101, 5.159, 7.922], [6.416, 9.03, 6.438], [1.224, 5.36, 4.501], [0.141, 2.209, 9.412]], "N": [[1.877, 1.729, 9.817], [10.024, 4.52, 3.666], [5.084, 8.655, 7.671], [5.664, 0.428, 2.65], [7.529, 5.563, 3.928], [1.255, 9.478, 4.947], [6.156, 9.316, 0.094], [9.57, 0.558, 9.253], [6.317, 2.142, 0.968]], "O": [[8.234, 3.383, 2.45], [1.435, 7.14, 4.031], [2.781, 7.259, 8.643], [1.92, 0.054, 7.527], [7.013, 6.643, 9.785], [4.216, 5.018, 2.475], [4.839, 5.969, 8.048], [5.113, 2.9, 3.723], [3.032, 3.748, 7.42], [4.71, 6.97, 0.576], [0.853, 4.943, 6.343], [9.009, 5.801, 1.299], [2.038, 6.611, 0.945], [6.822, 7.713, 2.127], [7.798, 2.907, 4.869], [1.509, 2.108, 5.951], [5.553, 2.596, 6.442], [7.729, 9.412, 7.479], [2.731, 4.418, 4.526], [0.443, 9.341, 2.205], [3.478, 4.247, 10.093], [9.161, 3.053, 0.352], [0.467, 3.449, 8.123], [5.126, 5.33, 4.994], [6.329, 7.865, 5.011], [6.179, 0.216, 5.23], [7.778, 1.942, 7.855], [3.252, 7.238, 6.18], [3.638, 2.26, 1.675], [9.121, 7.931, 3.741], [5.975, 3.855, 8.584], [8.954, 8.084, 0.199], [3.598, 9.843, 9.587], [1.281, 8.981, 9.855], [7.086, 6.027, 6.624], [0.369, 6.471, 9.111], [8.254, 0.664, 1.461], [5.403, 1.167, 8.589], [9.649, 0.672, 6.533], [3.959, 8.708, 3.897], [1.364, 3.755, 1.286], [8.53, 5.39, 8.668]], "Si": [[2.124, 0.169, 9.156], [5.107, 2.007, 2.255], [6.52, 6.176, 5.132], [5.078, 9.763, 8.962], [4.228, 4.478, 3.966], [8.778, 6.546, 9.956], [6.13, 7.671, 0.652], [4.002, 7.343, 7.579], [8.675, 0.515, 7.835], [7.978, 2.348, 1.245], [2.587, 2.935, 0.636], [6.58, 0.346, 1.235], [1.604, 3.457, 6.817], [6.218, 2.353, 7.867], [1.651, 7.361, 9.751], [0.438, 8.6, 3.66], [8.409, 4.109, 3.976], [1.06, 0.498, 6.169]]}}, "structure_relaxed_by_dft": {"cubic_cell_side_angstrom": 10.15, "positions_angstrom": {"Al": [[3.592, 5.796, 1.108], [6.298, 2.007, 5.012], [4.208, 4.364, 8.467], [6.699, 5.573, 8.249], [9.927, 4.256, 1.839], [2.666, 8.207, 4.869], [9.799, 9.554, 0.597], [8.225, 6.798, 2.796], [5.515, 9.229, 3.943], [10.124, 5.175, 7.919], [6.435, 9.02, 6.455], [1.225, 5.381, 4.488], [0.155, 2.212, 9.394]], "N": [[1.889, 1.754, 9.803], [10.011, 4.552, 3.664], [5.077, 8.657, 7.671], [5.666, 0.427, 2.685], [7.496, 5.552, 3.921], [1.245, 9.473, 4.94], [6.122, 9.33, 0.113], [9.633, 0.544, 9.233], [6.305, 2.131, 1.007]], "O": [[8.258, 3.369, 2.436], [1.445, 7.145, 3.999], [2.79, 7.263, 8.648], [1.899, 0.081, 7.513], [7.027, 6.666, 9.755], [4.228, 5.03, 2.493], [4.842, 5.961, 8.028], [5.098, 2.897, 3.744], [3.029, 3.749, 7.413], [4.728, 6.974, 0.58], [0.861, 4.958, 6.332], [9.018, 5.799, 1.278], [2.061, 6.626, 0.959], [6.864, 7.717, 2.094], [7.793, 2.905, 4.86], [1.487, 2.114, 5.939], [5.594, 2.614, 6.444], [7.727, 9.406, 7.52], [2.709, 4.407, 4.515], [0.43, 9.337, 2.205], [3.488, 4.249, 10.105], [9.17, 3.037, 0.339], [0.472, 3.46, 8.114], [5.101, 5.321, 5.026], [6.312, 7.843, 5.036], [6.167, 0.206, 5.257], [7.798, 1.933, 7.893], [3.248, 7.231, 6.174], [3.612, 2.25, 1.706], [9.125, 7.917, 3.765], [5.973, 3.847, 8.597], [8.962, 8.09, 0.175], [3.579, 9.861, 9.562], [1.291, 8.98, 9.866], [7.105, 5.991, 6.622], [0.377, 6.48, 9.125], [8.242, 0.663, 1.407], [5.402, 1.166, 8.566], [9.625, 0.673, 6.519], [3.935, 8.688, 3.876], [1.371, 3.782, 1.294], [8.542, 5.367, 8.67]], "Si": [[2.095, 0.182, 9.136], [5.089, 2.0, 2.286], [6.506, 6.157, 5.134], [5.064, 9.774, 8.956], [4.221, 4.471, 3.978], [8.791, 6.55, 9.936], [6.144, 7.677, 0.645], [3.997, 7.347, 7.57], [8.692, 0.499, 7.84], [7.974, 2.346, 1.227], [2.584, 2.94, 0.652], [6.566, 0.358, 1.252], [1.6, 3.46, 6.801], [6.244, 2.351, 7.868], [1.672, 7.372, 9.763], [0.426, 8.602, 3.655], [8.397, 4.107, 3.97], [1.036, 0.496, 6.148]]}}, "run_times": ["a learned potential's quench at 7 K/ps in LAMMPS, 4 melts to a run, 4 runs (398 to 401 atoms): 3,832 to 6,071 s each on 4 vCPUs (AMD EPYC).", "a learned potential's quench of 6 small cells in LAMMPS (77 atoms): 276 s on 4 vCPUs (AMD EPYC).", "r²SCAN relaxation, 6 runs (77 to 82 atoms): 18 to 38 s each on 16 vCPUs (AMD EPYC).", "r²SCAN single point, 6 runs (77 to 82 atoms): 6 to 13 s each on 16 vCPUs (AMD EPYC, Intel Xeon).", "HSE06 single point, 6 runs (77 to 82 atoms): 19 to 54 s each on 16 vCPUs (AMD EPYC, Intel Xeon)."]}